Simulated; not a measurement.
{"series": "Competing phases: perovskite ATiO₃ with 6 Ba for A and 6 Zr for Ti in 8 formula units, with its cations in a quasi-random order, stress-free", "what_changes": "A", "about": "These values are gathered from the members' own records, and the series may have further members that aren't given here. A pair of members is compared in the methods that have both. The methods disagree on it if two put it in opposite orders, each by more than any stated margin, and it's otherwise too close to tell if one is within that margin. Signs are counted likewise. A percentage is null where the mean size is within the margin. Agreement between methods doesn't show that they're right.", "quantities": [{"quantity": "its energy over the compounds into which it could split, in meV per formula unit", "methods_and_checks": ["DFT in VASP at 0 K, in small ordered cells, from structures that the learned potential PET-MAD proposed. Each functional has its own relaxations, but for HSE06, which is on the r²SCAN+rVV10 structures. For such cells it has no check against measurements. A doped cell is one arrangement in one shape of cell, either of which can decide the sign of a change."], "members": [{"member": "Ca", "note": "As the cell repeats, its remaining Ca and Ti atoms form endless rows of sites under 4 Å apart. ", "r²SCAN+rVV10": 228.5, "PBEsol": 188.4, "LDA": 208.3, "HSE06": 210.8}, {"member": "Sr", "note": "As the cell repeats, its remaining Sr and Ti atoms form endless rows of sites under 4 Å apart.", "r²SCAN+rVV10": 121.1, "PBEsol": 98.6, "LDA": 109.3, "HSE06": 112.6}], "agreement": {"margin": 1.5, "all methods": {"on_each_member's_sign": {"agree": 2, "disagree": 0}, "on_each_pair's_order": {"agree": 1, "disagree": 0}}, "PBEsol against r²SCAN+rVV10": {"on_each_member's_sign": {"agree": 2, "disagree": 0}, "on_each_pair's_order": {"agree": 1, "disagree": 0}, "mean_difference": -31.3, "mean_absolute_difference_as_percent_of_the_mean_size": 17.9, "mean_absolute_difference_in_changes_between_members_as_percent_of_their_mean_size": 16.4}, "LDA against r²SCAN+rVV10": {"on_each_member's_sign": {"agree": 2, "disagree": 0}, "on_each_pair's_order": {"agree": 1, "disagree": 0}, "mean_difference": -16.0, "mean_absolute_difference_as_percent_of_the_mean_size": 9.2, "mean_absolute_difference_in_changes_between_members_as_percent_of_their_mean_size": 7.8}, "HSE06 against r²SCAN+rVV10": {"on_each_member's_sign": {"agree": 2, "disagree": 0}, "on_each_pair's_order": {"agree": 1, "disagree": 0}, "mean_difference": -13.1, "mean_absolute_difference_as_percent_of_the_mean_size": 7.5, "mean_absolute_difference_in_changes_between_members_as_percent_of_their_mean_size": 8.6}}}]}